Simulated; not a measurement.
{"property": "local vibrational modes of a defect", "host": "hafnon, HfSiO₄", "formula": "HfSiO4", "defect": "a vacancy of Si paired with an interstitial H", "symbol": "v_Si–H_i", "charge": "-3", "space_group_of_the_host": "I4_1/amd", "series": ["Local modes of an interstitial H paired with another defect, in hafnon, HfSiO₄", "Local modes of v_Si–H_i in hafnon, HfSiO₄, by charge", "Local modes of v_Si–H_i(-3) across hosts"], "method": "Every value is calculated by DFT, and not measured, in the plane-wave PAW program VASP 6.6.1, and is in the meta-GGA r²SCAN unless it's under another method's name. The cell has 96 sites, on the lattice of r²SCAN in our DFT code, with one mean-value k-point, a cutoff of 500 eV and the PAW files H_GW, Hf_sv_GW, O_GW_new and Si. Its charge has a uniform background, and its forces no correction for that. Each run began with a rough one in PBEsol, from neutral atoms, whose mismatch in charge can set off a BRMIX warning there. The form and spin that it starts from were the lowest at this charge in HSE06, in a search of many sites, shapes and spins in our DFT code, on an earlier build, in which this charge is stable for some Fermi levels. That leaves out states whose carrier spreads into the host's bands. Such a search misses a lower form in about 4% of cases. r²SCAN relaxed that start, and moved the light atom (H#1) by ±0.02 Å along three axes. The other force constants began as the perfect supercell's in r²SCAN, with guessed springs for new bonds. Those that a local mode needs were then calculated, by further moves along it, until at least 95% of it lay along calculated moves. That analysis is by our own code. To compare methods, the screened hybrid HSE06 and the GGAs PBEsol and RPBE were each set to relax the defect in that cell, and to move it there along the highest of those modes, up to three (only the highest of a degenerate set), allowing for a small change in their shape. All keep that one lattice. Each method's own would change its values. A stretch's anharmonic levels solve Schrödinger's equation on r²SCAN's curve along that mode alone. That leaves out its coupling to bends, rotation and the neighbours' own motion, which matters most for H between two atoms or in a strong hydrogen bond. There is no dispersion term, spin–orbit coupling, temperature or zero-point expansion of the lattice.", "lab_check": "For modes of H, r²SCAN passed a check against 43 measured lines, mostly stretches, in Si, Ge, III–V and II–VI compounds and oxides. Taking the anharmonic fundamental where one is given, it was 3.3% off on average and 12% at worst, and its changes between defects in one host were 15% off, with the right sign in all 61 that were over 3%. Ten of those stretches have only a harmonic value, which was 5% too high on average. With the same anharmonic shifts, HSE06 was about 4% off (mostly too high), PBEsol 6% (mostly too low) and RPBE 3%. Over both H and heavier atoms, 45 isotope shifts were 4.6% off. Most of the measured lines were read in abstracts, reviews and tables, and no mode in a gap of the host's bands was among them.", "known_error": "In 95 defects in oxides, nitrides and other crystals with wide gaps, a cell of about twice this size changed local modes by 0.5% on average and 2.6% at most, but for one that relaxed otherwise. A 2×2×2 k-mesh changed those of about 120 defects by 0.2% on average and 3% at most. Harder PAW files at 950 eV changed 115 defects' modes by 0.5% on average and 7% at most. Moving every atom changed three defects' by at most 0.2%. A mode near a band's edge can count as local in one cell and not in another, and one can be missed if it's weakly localised, above all in a gap, or if it lies mostly on a displaced neighbour. Under 1,000 cm⁻¹ HSE06's values, which come from its forces, are now and then rough. ", "definitions": "A local mode here lies outside the perfect crystal's phonon bands (over 1% above their top, or in a gap and 2.5% clear of them), and has at least 30% of its kinetic energy on the light atoms and their neighbours. The defect's other atoms may have modes of their own, which are given apart, and only where they were calculated and lie over 2% above the bands. The point group is that of the atoms within about 3 Å of the defect, to 0.05 Å. Modes that it makes degenerate are given as one, at their mean, since the cell's shape and its k-points can split them, and can lower the point group too. Wavenumbers are harmonic unless they're called anharmonic, and are for each element's commonest isotope. Whether a mode shows in infrared absorption or Raman scattering isn't calculated. A light atom's force constants and own wavenumbers are with every other atom held, along its three principal axes, and aren't lines of a spectrum. Its quartiles are those of the wavenumbers among which its kinetic energy along that axis is shared once all atoms move. Inside the host's bands these are rough, since they rest mostly on the perfect crystal's force constants, and are no sharp lines. A small v is a vacancy.", "structure_in_r²SCAN": {"shape": "One H lies between the sites, with 1 O at 0.98 Å. A 4-fold site of Si is empty, 0.81 Å from the H.", "point_group": "C1, but within 0.15 Å of Cs", "atoms_Å": {"H#1": "0.000 0.000 0.000", "O#2": "0.045 0.511 0.837", "O#3": "-1.223 -0.679 -1.444"}, "largest_force_left_eV/Å": 0.008}, "electrons_in_r²SCAN": {"net_spin_μB": 0, "least_gap_within_one_spin_at_the_k_point_eV": 5.02, "energies_of_other_net_spins_above_it_unrelaxed_eV": {"2 μB": 5.45}}, "top_of_the_host's_phonon_bands_in_r²SCAN": "1117 cm⁻¹, from the force constants of a perfect cell of 180 sites. Those lack the long-range field of the longest longitudinal optical waves, which may lie higher, or in a gap. Without that field a gap among the optical bands can also close, and a mode in it then isn't listed.", "local_modes": [{"r²SCAN_wavenumber_cm⁻¹": 3431, "degeneracy": 1, "lies": "207% above the host's phonon bands", "motion": "It mainly stretches O#2–H#1.", "shares_of_its_kinetic_energy": {"H#1": 0.94, "O#2": 0.06}, "moves_for_a_longest_of_1": {"H#1": "-0.04 -0.51 -0.86", "O#2": "0.00 0.03 0.05"}, "changes_of_bonds_with_those_moves": {"H#1–O#2": 1.06}, "direction_of_H#1's_move": "31° from the c axis", "isotopes_in_r²SCAN": [{"change": "D in place of H at H#1", "wavenumber_cm⁻¹": 2500, "shift_cm⁻¹": -931.3, "ratio_of_H's_to_D's": 1.373}, {"change": "¹⁸O in place of ¹⁶O at O#2", "wavenumber_cm⁻¹": 3420, "shift_cm⁻¹": -11.3}], "anharmonic_in_r²SCAN": {"fundamental_cm⁻¹": 3202, "change_from_the_harmonic_%": -6.7, "first_overtone_cm⁻¹": 6153, "fundamental_with_D_cm⁻¹": 2381, "ratio_of_H's_to_D's": 1.345, "change_in_O#2–H#1_in_Å_and_energy_in_eV": ["-0.259 2.888", "-0.130 0.485", "0.000 0.000", "0.130 0.250", "0.259 0.735", "0.389 1.217", "0.518 1.596"], "notes": ["Of the terms that are left out, the neighbours' giving way to its mean pull would by itself lower it by roughly 1%."]}, "by_method_cm⁻¹": {"r²SCAN": 3431, "HSE06": 3520, "PBEsol": 3060, "RPBE": 3171}, "methods'_range_as_%_of_their_mean": 14.0}], "light_atoms_in_r²SCAN": [{"atom": "H#1", "neighbours_Å": {"O#2": 0.982}, "nearest_N_O_or_F_that_it_faces": "O#3, at 2.01 Å from it and 2.87 Å from O#2, with an angle of 145° at the H", "principal_axes": [{"axis": "0.04 0.51 0.86", "force_constant_eV/Å²": 41.1, "own_wavenumber_cm⁻¹": 3330, "quartiles_cm⁻¹": [3430, 3430, 3430]}, {"axis": "0.02 0.86 -0.51", "force_constant_eV/Å²": 3.9, "own_wavenumber_cm⁻¹": 1025, "quartiles_cm⁻¹": [1060, 1060, 1060]}, {"axis": "1.00 -0.04 -0.02", "force_constant_eV/Å²": 0.85, "own_wavenumber_cm⁻¹": 480, "quartiles_cm⁻¹": [290, 440, 640]}], "harmonic_zero_point_energy_saved_by_D_meV": 85}], "bonds_by_method_Å": {"H#1–O#2": {"r²SCAN": 0.982, "HSE06": 0.977, "PBEsol": 1.008, "RPBE": 0.996}, "H#1···O#3": {"r²SCAN": 2.01, "HSE06": 2.045, "PBEsol": 1.815, "RPBE": 1.794}}, "host_crystal": {"primitive_cell_Å": ["3.2906 3.2906 2.9854", "-3.2906 -3.2906 2.9854", "3.2906 -3.2906 -2.9854"], "supercell_matrices": {"96 sites": [[-2, 0, 0], [0, 0, -2], [-2, -2, -2]]}}, "run_times": ["r²SCAN relaxation, force constants and local modes, in VASP, in the small cell (96 atoms): 4,509 s on 16 vCPUs (Intel Xeon).", "HSE06 relaxation and displacements, in VASP, in the small cell (96 atoms): 4,839 s on 32 vCPUs (AMD EPYC).", "PBEsol relaxation and displacements, in VASP, in the small cell (96 atoms): 1,745 s on 16 vCPUs (AMD EPYC).", "RPBE relaxation and displacements, in VASP, in the small cell (96 atoms): 1,227 s on 16 vCPUs (Intel Xeon).", "r²SCAN single point at another spin, in VASP, in the small cell (96 atoms): 424 s on 16 vCPUs (AMD EPYC)."]}